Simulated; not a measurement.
{"series": "The size of Cr on a site of Ge in crystals with a gap, at the charge -1", "what_changes": "the host", "about": "These values are gathered from the members' own records, and the series may have further members that aren't given here. A pair of members is compared in the methods that have both. The methods disagree on it if two put it in opposite orders, each by more than any stated margin, and it's otherwise too close to tell if one is within that margin. Signs are counted likewise. A percentage is null where the mean size is within the margin. Agreement between methods doesn't show that they're right.", "quantities": [{"quantity": "the relaxation volume with the Fermi level tied to the valence band's edge, in Å³", "methods_and_checks": ["Plane-wave PAW DFT, from supercells' stresses, with each method on its own lattice. Against measurements, and as a share of their mean size, HSE06 missed the volumes of 12 dopants in Si, Ge, GaAs and diamond by 20% on average, the pressure shifts of 16 levels in Si, Ge, GaAs and InP by 19%, and the traceless dipoles of 6 defects in Si and diamond by 26%, with every clear sign right. Most of those levels' shifts are largely the band's own. No other host was checked, and so no oxide or nitride."], "members": [{"member": "germanium", "note": "This volume may depend on the supercell."}, {"member": "rutile GeO2", "HSE06": 3.2, "DD-r²SCAN": 3.5, "r²SCAN": 3.2}]}]}